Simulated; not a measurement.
{"series": "Adsorption of the compounds MMe3 on β-Si₃N₄(0001) with 6.0 NH₂ and 6.0 NH per nm²", "what_changes": "the central atom M", "about": "These values are gathered from the members' own records, and the series may have further members that aren't given here. A pair of members is compared in the methods that have both. The methods disagree on it if two put it in opposite orders, each by more than any stated margin, and it's otherwise too close to tell if one is within that margin. Signs are counted likewise. A percentage is null where the mean size is within the margin. Agreement between methods doesn't show that they're right.", "quantities": [{"quantity": "adsorption energy, in eV", "methods_and_checks": ["Plane-wave PAW DFT, with one adsorbate in a periodic slab's cell. A learned potential proposed the poses, r²SCAN+rVV10 relaxed the best, and the other functionals took its lowest structure, which they relaxed again on metals and left as it was elsewhere, so another form may be lower in them. Each value is for the lowest structure found in which the adsorbate stays whole, counted from the clean slab and the free adsorbate, and is negative for binding. A member that reacted in every start, or in effect in its lowest structure, is missing. Reactions weren't searched for and no barrier was calculated, so a member with no remark on a lower product may be only metastable too. Members can also differ in their cell, as each one's coverage shows, and unlike surfaces in their slab's thickness and in how fully they're ended."], "members": [{"member": "BMe3", "note": "0.7 per nm²; B bonded to the surface's N at 1.69 Å; its class is unchecked against measurements", "r²SCAN+rVV10": -0.86, "rev-vdW-DF2": -0.8, "RPBE-D3": -0.87, "HSE06-D3": -0.96, "ωB97M-V": -0.89}, {"member": "AlMe3", "note": "0.7 per nm²; Al bonded to the surface's N at 2.03 Å; counted from the monomer, though its vapour can be largely dimers; its class is unchecked against measurements", "r²SCAN+rVV10": -1.48, "rev-vdW-DF2": -1.29, "RPBE-D3": -1.37, "HSE06-D3": -1.56, "ωB97M-V": -1.45}, {"member": "GaMe3", "note": "0.7 per nm²; Ga bonded to the surface's N at 2.14 Å; its class is unchecked against measurements", "r²SCAN+rVV10": -1.07, "rev-vdW-DF2": -0.89, "RPBE-D3": -0.97, "HSE06-D3": -1.14, "ωB97M-V": -1.06}, {"member": "InMe3", "note": "0.7 per nm²; In bonded to the surface's N at 2.37 Å; its class is unchecked against measurements", "r²SCAN+rVV10": -1.08, "rev-vdW-DF2": -0.88, "RPBE-D3": -0.97, "HSE06-D3": -1.15, "ωB97M-V": -1.08}], "agreement": {"margin": 0.05, "all methods": {"on_each_member's_sign": {"agree": 4, "disagree": 0}, "on_each_pair's_order": {"agree": 5, "disagree": 0, "too_close_to_tell": 1}}, "rev-vdW-DF2 against r²SCAN+rVV10": {"on_each_member's_sign": {"agree": 4, "disagree": 0}, "on_each_pair's_order": {"agree": 5, "disagree": 0, "too_close_to_tell": 1}, "mean_difference": 0.158, "mean_absolute_difference_as_percent_of_the_mean_size": 14.0, "mean_absolute_difference_in_changes_between_members_as_percent_of_their_mean_size": 23.0}, "RPBE-D3 against r²SCAN+rVV10": {"on_each_member's_sign": {"agree": 4, "disagree": 0}, "on_each_pair's_order": {"agree": 5, "disagree": 0, "too_close_to_tell": 1}, "mean_difference": 0.0775, "mean_absolute_difference_as_percent_of_the_mean_size": 7.3, "mean_absolute_difference_in_changes_between_members_as_percent_of_their_mean_size": 19.8}, "HSE06-D3 against r²SCAN+rVV10": {"on_each_member's_sign": {"agree": 4, "disagree": 0}, "on_each_pair's_order": {"agree": 5, "disagree": 0, "too_close_to_tell": 1}, "mean_difference": -0.08, "mean_absolute_difference_as_percent_of_the_mean_size": 7.1, "mean_absolute_difference_in_changes_between_members_as_percent_of_their_mean_size": 5.3}, "ωB97M-V against r²SCAN+rVV10": {"on_each_member's_sign": {"agree": 4, "disagree": 0}, "on_each_pair's_order": {"agree": 5, "disagree": 0, "too_close_to_tell": 1}, "mean_difference": 0.0025, "mean_absolute_difference_as_percent_of_the_mean_size": 1.6, "mean_absolute_difference_in_changes_between_members_as_percent_of_their_mean_size": 10.2}}}]}